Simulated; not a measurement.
{"formula": "Ba2Ti4O9F2", "space_group": "C2/m", "property": "infrared spectrum", "method": {"name": "r²SCAN, from the harmonic vibrations at Γ and the Born charges", "program": "dft", "known_error": "In our tests of r²SCAN on 200 measured infrared and Raman lines of 41 crystals, half of the frequencies were within 1.6% and nine in ten within 7%, soft ones worst, but no intensity was compared with a measurement."}, "notes": ["By symmetry, the optical modes are 16Ag + 8Bg, seen in Raman spectra alone; and 8Au + 16Bu, seen in infrared spectra alone.", "Only a few kinds of bond are examined in naming a mode's motion, so it may also stretch others.", "The lines are at their harmonic, transverse frequencies. Stability away from Γ wasn't calculated. Intensities are areas, averaged over directions and for a mole of the formula as it's written. A relative one has the largest as 100, and is null where symmetry forbids the line. Brackets give the direction of the field that is absorbed. Only the main shares of the kinetic energy are given.", "The remaining notes are on the crystal's structure and ground state.", "The gap in r²SCAN is typically 20 to 30% too narrow, by our tests."], "caution": "Some of these results are doubtful; see the notes after them.", "values": {"infrared_active_lines": 24, "strongest_line_cm-1": 521, "its_intensity_km_per_mol": 4288, "total_intensity_km_per_mol": 25968, "highest_polar_longitudinal_frequency_cm-1": 910, "lines": [{"frequency_cm-1": 84, "symmetry": "Bg", "relative_intensity": null, "raman_active": true, "kinetic_energy": "Ti 59%, Ba 37%"}, {"frequency_cm-1": 84, "symmetry": "Ag", "relative_intensity": null, "raman_active": true, "kinetic_energy": "Ba 95%"}, {"frequency_cm-1": 104, "symmetry": "Bu (⊥ b)", "relative_intensity": 1, "raman_active": false, "kinetic_energy": "Ba 48%, Ti 31%, O 20%"}, {"frequency_cm-1": 106, "symmetry": "Bg", "relative_intensity": null, "raman_active": true, "kinetic_energy": "Ba 59%, Ti 39%"}, {"frequency_cm-1": 111, "symmetry": "Ag", "relative_intensity": null, "raman_active": true, "kinetic_energy": "Ba 91%"}, {"frequency_cm-1": 120, "symmetry": "Bu (⊥ b)", "relative_intensity": 15, "raman_active": false, "kinetic_energy": "Ba 51%, O 29%"}, {"frequency_cm-1": 121, "symmetry": "Au (∥ b)", "relative_intensity": 0, "raman_active": false, "kinetic_energy": "Ba 48%, Ti 40%"}, {"frequency_cm-1": 139, "symmetry": "Au (∥ b)", "relative_intensity": 61, "raman_active": false, "kinetic_energy": "Ti 69%, O 27%", "motion": "stretches Ti–O"}, {"frequency_cm-1": 166, "symmetry": "Ag", "relative_intensity": null, "raman_active": true, "kinetic_energy": "Ti 71%, O 24%"}, {"frequency_cm-1": 175, "symmetry": "Bu (⊥ b)", "relative_intensity": 40, "raman_active": false, "kinetic_energy": "Ti 39%, O 34%"}, {"frequency_cm-1": 184, "symmetry": "Bg", "relative_intensity": null, "raman_active": true, "kinetic_energy": "Ti 90%"}, {"frequency_cm-1": 188, "symmetry": "Ag", "relative_intensity": null, "raman_active": true, "kinetic_energy": "O 57%, Ti 23%"}, {"frequency_cm-1": 228, "symmetry": "Bu (⊥ b)", "relative_intensity": 11, "raman_active": false, "kinetic_energy": "O 55%, F 24%, Ti 19%"}, {"frequency_cm-1": 229, "symmetry": "Au (∥ b)", "relative_intensity": 93, "raman_active": false, "kinetic_energy": "Ti 36%, F 31%, O 30%"}, {"frequency_cm-1": 240, "symmetry": "Bg", "relative_intensity": null, "raman_active": true, "kinetic_energy": "O 88%"}, {"frequency_cm-1": 241, "symmetry": "Au (∥ b)", "relative_intensity": 14, "raman_active": false, "kinetic_energy": "O 76%, Ti 18%"}, {"frequency_cm-1": 251, "symmetry": "Bu (⊥ b)", "relative_intensity": 13, "raman_active": false, "kinetic_energy": "F 72%, Ti 20%"}, {"frequency_cm-1": 251, "symmetry": "Ag", "relative_intensity": null, "raman_active": true, "kinetic_energy": "O 68%, Ti 24%"}, {"frequency_cm-1": 252, "symmetry": "Ag", "relative_intensity": null, "raman_active": true, "kinetic_energy": "F 59%, Ti 21%, O 19%"}, {"frequency_cm-1": 258, "symmetry": "Bg", "relative_intensity": null, "raman_active": true, "kinetic_energy": "F 76%, O 16%"}, {"frequency_cm-1": 266, "symmetry": "Au (∥ b)", "relative_intensity": 12, "raman_active": false, "kinetic_energy": "F 56%, O 40%"}, {"frequency_cm-1": 281, "symmetry": "Bu (⊥ b)", "relative_intensity": 19, "raman_active": false, "kinetic_energy": "O 57%, F 31%"}, {"frequency_cm-1": 283, "symmetry": "Bu (⊥ b)", "relative_intensity": 55, "raman_active": false, "kinetic_energy": "O 77%, Ti 18%"}, {"frequency_cm-1": 294, "symmetry": "Bg", "relative_intensity": null, "raman_active": true, "kinetic_energy": "O 99%"}, {"frequency_cm-1": 297, "symmetry": "Bu (⊥ b)", "relative_intensity": 9, "raman_active": false, "kinetic_energy": "Ti 72%, O 24%"}, {"frequency_cm-1": 300, "symmetry": "Ag", "relative_intensity": null, "raman_active": true, "kinetic_energy": "O 48%, Ti 26%, F 26%"}, {"frequency_cm-1": 309, "symmetry": "Ag", "relative_intensity": null, "raman_active": true, "kinetic_energy": "F 82%"}, {"frequency_cm-1": 312, "symmetry": "Au (∥ b)", "relative_intensity": 2, "raman_active": false, "kinetic_energy": "O 97%"}, {"frequency_cm-1": 330, "symmetry": "Ag", "relative_intensity": null, "raman_active": true, "kinetic_energy": "O 70%, Ti 26%"}, {"frequency_cm-1": 358, "symmetry": "Bg", "relative_intensity": null, "raman_active": true, "kinetic_energy": "O 89%", "motion": "stretches Ti–O"}, {"frequency_cm-1": 358, "symmetry": "Bu (⊥ b)", "relative_intensity": 26, "raman_active": false, "kinetic_energy": "O 74%, Ti 21%"}, {"frequency_cm-1": 369, "symmetry": "Bu (⊥ b)", "relative_intensity": 47, "raman_active": false, "kinetic_energy": "O 75%", "motion": "stretches Ti–O"}, {"frequency_cm-1": 381, "symmetry": "Ag", "relative_intensity": null, "raman_active": true, "kinetic_energy": "Ti 55%, O 42%"}, {"frequency_cm-1": 411, "symmetry": "Au (∥ b)", "relative_intensity": 35, "raman_active": false, "kinetic_energy": "O 98%", "motion": "stretches Ti–O"}, {"frequency_cm-1": 423, "symmetry": "Ag", "relative_intensity": null, "raman_active": true, "kinetic_energy": "O 56%, Ti 44%", "motion": "stretches Ti–O"}, {"frequency_cm-1": 434, "symmetry": "Bu (⊥ b)", "relative_intensity": 1, "raman_active": false, "kinetic_energy": "O 74%, Ti 17%"}, {"frequency_cm-1": 461, "symmetry": "Bu (⊥ b)", "relative_intensity": 0, "raman_active": false, "kinetic_energy": "O 97%", "motion": "stretches Ti–O"}, {"frequency_cm-1": 473, "symmetry": "Ag", "relative_intensity": null, "raman_active": true, "kinetic_energy": "O 97%", "motion": "stretches Ti–O"}, {"frequency_cm-1": 499, "symmetry": "Ag", "relative_intensity": null, "raman_active": true, "kinetic_energy": "O 83%, Ti 16%"}, {"frequency_cm-1": 521, "symmetry": "Bu (⊥ b)", "relative_intensity": 100, "raman_active": false, "kinetic_energy": "O 84%, Ti 16%", "motion": "stretches Ti–O"}, {"frequency_cm-1": 543, "symmetry": "Au (∥ b)", "relative_intensity": 1, "raman_active": false, "kinetic_energy": "O 99%", "motion": "stretches Ti–O"}, {"frequency_cm-1": 548, "symmetry": "Bg", "relative_intensity": null, "raman_active": true, "kinetic_energy": "O 99%", "motion": "stretches Ti–O"}, {"frequency_cm-1": 550, "symmetry": "Ag", "relative_intensity": null, "raman_active": true, "kinetic_energy": "Ti 51%, O 48%", "motion": "stretches Ti–O"}, {"frequency_cm-1": 554, "symmetry": "Bu (⊥ b)", "relative_intensity": 27, "raman_active": false, "kinetic_energy": "O 74%, Ti 23%", "motion": "stretches Ti–O"}, {"frequency_cm-1": 684, "symmetry": "Ag", "relative_intensity": null, "raman_active": true, "kinetic_energy": "O 90%", "motion": "stretches Ti–O"}, {"frequency_cm-1": 703, "symmetry": "Bu (⊥ b)", "relative_intensity": 9, "raman_active": false, "kinetic_energy": "O 87%", "motion": "stretches Ti–O"}, {"frequency_cm-1": 787, "symmetry": "Ag", "relative_intensity": null, "raman_active": true, "kinetic_energy": "O 84%, Ti 16%", "motion": "stretches Ti–O"}, {"frequency_cm-1": 865, "symmetry": "Bu (⊥ b)", "relative_intensity": 13, "raman_active": false, "kinetic_energy": "O 86%", "motion": "stretches Ti–O"}]}, "structure": {"cell": {"a": 14.779, "b": 3.906, "c": 10.372, "beta": 133.64}, "sites": [["Ba", "4i", 0.4267, 0, 0.1461], ["Ti", "4i", 0.1182, 0, 0.5467], ["Ti", "4i", 0.1665, 0, 0.2333], ["O", "2a", 0, 0, 0], ["O", "4i", 0.0618, 0, 0.6602], ["O", "4i", 0.1194, 0, 0.35], ["O", "4i", 0.3045, 0, 0.7565], ["O", "4i", 0.3536, 0, 0.4359], ["F", "4i", 0.2154, 0, 0.0759]], "relaxed_in": "r²SCAN", "starting_structure": "a guess, made by putting other elements into another crystal's structure, and relaxing or resizing it with learned potentials"}, "ground_state": {"method": "r²SCAN", "program": "dft", "energy_above_hull_meV_per_atom": 2, "magnetic_order": "none"}, "notes_on_the_results": {"notes": ["The second strongest line, at 229 cm⁻¹, is 93% as strong as the strongest, so a small error could make them change places.", "The Born charges, as means over directions and each element's atoms, are 2.87 for Ba, 5.63 for Ti, −2.79 for O and −1.55 for F. A line's dipole needn't follow from the mean Born charges, since their principal values run from 4.17 to 6.89 for Ti and from −5.91 to −1.11 for O."]}, "run_times": {"this_property": ["r²SCAN DFPT Γ-point phonons, permittivity and Born charges with their ground state (17 atoms, 48 k-points, further k-points of its own for the field's response): 38 s on 16 vCPUs (Intel Xeon)."]}}